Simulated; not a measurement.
{"series": "The (111) films of NiSi2 (fluorite) with both faces ending in Si that, as cut, lies 0.78 Å above the next layer, of Ni, with Cl on the upper face", "what_changes": "the thickness", "about": "These values are gathered from the members' own records, and the series may have further members that aren't given here. A pair of members is compared in the methods that have both. The methods disagree on it if two put it in opposite orders, each by more than any stated margin, and it's otherwise too close to tell if one is within that margin. Signs are counted likewise. A percentage is null where the mean size is within the margin. Agreement between methods doesn't show that they're right.", "quantities": [{"quantity": "the ballistic conductance per area along [10-1], in 1/(fΩ m²)", "methods_and_checks": ["Plane-wave DFT in VASP, for perfect, free-standing cuts through the crystal, relaxed in r²SCAN, and scaled to each other method's lattice. The cover has one atom in each repeat of the bare film, or 8.0 per nm². It's perfectly ordered, so it changes the bands but scatters nothing. Its atoms lie 3.8 Å apart, in rows that are 3.3 Å apart and run at 60° to [10-1] and 30° to [1-21]. Sizes are nominal. The ballistic conductance counts the open channels at 300 K, and isn't a resistivity. It hasn't been checked against measurements."], "members": [{"member": "0.62 nm, of Ni2ClSi4", "note": "Of the bare film. It has moments in r²SCAN, unlike the bulk in these runs. r²SCAN tends to overestimate a metal's moments, so they may be too large or spurious. Of the bare film. Only r²SCAN's values are of a state with spin, as the other methods' final runs have none, which is part of their spread. Of the bare film. Of the bare film. In r²SCAN two starts ended in different states of the spins. ", "r²SCAN": 0.697, "PBEsol": 0.696, "RPBE": 0.67}, {"member": "1.24 nm, of Ni4ClSi8", "r²SCAN": 0.451, "PBEsol": 0.462, "RPBE": 0.469}], "agreement": {"margin": 0.02, "all methods": {"on_each_member's_sign": {"agree": 2, "disagree": 0}, "on_each_pair's_order": {"agree": 1, "disagree": 0}}, "PBEsol against r²SCAN": {"on_each_member's_sign": {"agree": 2, "disagree": 0}, "on_each_pair's_order": {"agree": 1, "disagree": 0}, "mean_difference": 0.005, "mean_absolute_difference_as_percent_of_the_mean_size": 1.0, "mean_absolute_difference_in_changes_between_members_as_percent_of_their_mean_size": 4.9}, "RPBE against r²SCAN": {"on_each_member's_sign": {"agree": 2, "disagree": 0}, "on_each_pair's_order": {"agree": 1, "disagree": 0}, "mean_difference": -0.0045, "mean_absolute_difference_as_percent_of_the_mean_size": 3.9, "mean_absolute_difference_in_changes_between_members_as_percent_of_their_mean_size": 18.3}}}, {"quantity": "the ballistic conductance per area along [1-21], in 1/(fΩ m²)", "methods_and_checks": ["Plane-wave DFT in VASP, for perfect, free-standing cuts through the crystal, relaxed in r²SCAN, and scaled to each other method's lattice. The cover has one atom in each repeat of the bare film, or 8.0 per nm². It's perfectly ordered, so it changes the bands but scatters nothing. Its atoms lie 3.8 Å apart, in rows that are 3.3 Å apart and run at 60° to [10-1] and 30° to [1-21]. Sizes are nominal. The ballistic conductance counts the open channels at 300 K, and isn't a resistivity. It hasn't been checked against measurements."], "members": [{"member": "0.62 nm, of Ni2ClSi4", "note": "Of the bare film. It has moments in r²SCAN, unlike the bulk in these runs. r²SCAN tends to overestimate a metal's moments, so they may be too large or spurious. Of the bare film. Only r²SCAN's values are of a state with spin, as the other methods' final runs have none, which is part of their spread. Of the bare film. Of the bare film. In r²SCAN two starts ended in different states of the spins. ", "r²SCAN": 0.703, "PBEsol": 0.702, "RPBE": 0.673}, {"member": "1.24 nm, of Ni4ClSi8", "r²SCAN": 0.455, "PBEsol": 0.461, "RPBE": 0.469}], "agreement": {"margin": 0.02, "all methods": {"on_each_member's_sign": {"agree": 2, "disagree": 0}, "on_each_pair's_order": {"agree": 1, "disagree": 0}}, "PBEsol against r²SCAN": {"on_each_member's_sign": {"agree": 2, "disagree": 0}, "on_each_pair's_order": {"agree": 1, "disagree": 0}, "mean_difference": 0.0025, "mean_absolute_difference_as_percent_of_the_mean_size": 0.6, "mean_absolute_difference_in_changes_between_members_as_percent_of_their_mean_size": 2.8}, "RPBE against r²SCAN": {"on_each_member's_sign": {"agree": 2, "disagree": 0}, "on_each_pair's_order": {"agree": 1, "disagree": 0}, "mean_difference": -0.008, "mean_absolute_difference_as_percent_of_the_mean_size": 3.8, "mean_absolute_difference_in_changes_between_members_as_percent_of_their_mean_size": 17.7}}}, {"quantity": "the adsorption energy over half a molecule, in eV", "methods_and_checks": ["Plane-wave DFT in VASP, for perfect, free-standing cuts through the crystal, relaxed in r²SCAN, and scaled to each other method's lattice. The cover has one atom in each repeat of the bare film, or 8.0 per nm². It's perfectly ordered, so it changes the bands but scatters nothing. Its atoms lie 3.8 Å apart, in rows that are 3.3 Å apart and run at 60° to [10-1] and 30° to [1-21]. Sizes are nominal. The ballistic conductance counts the open channels at 300 K, and isn't a resistivity. It hasn't been checked against measurements."], "members": [{"member": "0.62 nm, of Ni2ClSi4", "note": "Of the bare film. It has moments in r²SCAN, unlike the bulk in these runs. r²SCAN tends to overestimate a metal's moments, so they may be too large or spurious. Of the bare film. Only r²SCAN's values are of a state with spin, as the other methods' final runs have none, which is part of their spread. Of the bare film. Of the bare film. In r²SCAN two starts ended in different states of the spins. ", "r²SCAN": -2.0, "PBEsol": -1.88, "RPBE": -1.67}, {"member": "1.24 nm, of Ni4ClSi8", "r²SCAN": -2.08, "PBEsol": -1.92, "RPBE": -1.7}], "agreement": {"margin": 0.03, "all methods": {"on_each_member's_sign": {"agree": 2, "disagree": 0}, "on_each_pair's_order": {"agree": 0, "disagree": 0, "too_close_to_tell": 1}}, "PBEsol against r²SCAN": {"on_each_member's_sign": {"agree": 2, "disagree": 0}, "on_each_pair's_order": {"agree": 1, "disagree": 0}, "mean_difference": 0.14, "mean_absolute_difference_as_percent_of_the_mean_size": 6.9, "mean_absolute_difference_in_changes_between_members_as_percent_of_their_mean_size": 50.0}, "RPBE against r²SCAN": {"on_each_member's_sign": {"agree": 2, "disagree": 0}, "on_each_pair's_order": {"agree": 0, "disagree": 0, "too_close_to_tell": 1}, "mean_difference": 0.355, "mean_absolute_difference_as_percent_of_the_mean_size": 17.4, "mean_absolute_difference_in_changes_between_members_as_percent_of_their_mean_size": 62.5}}}]}